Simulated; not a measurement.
{"property": "local vibrational modes of a defect", "host": "Hf₀.₅Zr₀.₅O₂ in hafnia's polar orthorhombic form, with Hf and Zr in alternate (001) planes", "formula": "HfZrO4", "defect": "Mg on a site of Hf paired with N on a site of O", "symbol": "Mg_Hf–N_O", "charge": "+2", "space_group_of_the_host": "Pc", "series": ["Local modes of N on a site of O paired with another defect, in Hf₀.₅Zr₀.₅O₂ in hafnia's polar orthorhombic form, with Hf and Zr in alternate (001) planes", "Local modes of Mg_Hf–N_O in Hf₀.₅Zr₀.₅O₂ in hafnia's polar orthorhombic form, with Hf and Zr in alternate (001) planes, by charge", "Local modes of Mg_Hf–N_O(+2) across hosts"], "method": "Every value is calculated by DFT, and not measured, in the plane-wave PAW program VASP 6.6.1, and is in the meta-GGA r²SCAN unless it's under another method's name. The cell has 96 sites, on the lattice of r²SCAN in our DFT code, with one mean-value k-point, a cutoff of 500 eV and the PAW files Hf_sv_GW, Mg, N_GW_new, O_GW_new and Zr_sv_GW. Its charge has a uniform background, and its forces no correction for that. Each run began with a rough one in PBEsol, from neutral atoms, whose mismatch in charge can set off a BRMIX warning there. The form and spin that it starts from were the lowest at this charge in HSE06, in a search of many sites, shapes and spins in our DFT code, on an earlier build, in which this charge is stable for some Fermi levels. That leaves out states whose carrier spreads into the host's bands. Such a search misses a lower form in about 4% of cases. r²SCAN relaxed that start, and moved the light atom (N#1) by ±0.02 Å along three axes. The other force constants began as the perfect supercell's in r²SCAN, with guessed springs for new bonds. Those that a local mode needs were then calculated, by further moves along it, until at least 95% of it lay along calculated moves. That analysis is by our own code. To compare methods, the screened hybrid HSE06 and the GGAs PBEsol and RPBE were each set to relax the defect in that cell, and to move it there along the highest of those modes, up to three (only the highest of a degenerate set), allowing for a small change in their shape. All keep that one lattice. Each method's own would change its values. There is no dispersion term, spin–orbit coupling, temperature or zero-point expansion of the lattice.", "lab_check": "For modes of heavier atoms, r²SCAN passed a check against 45 measured lines in semiconductors, with none in an oxide. It found no mode for one. Its harmonic values of the rest were 2.0% off on average and 9% at worst, and its changes between defects in one host were 8% off, with the right sign in 269 of the 270 that were over 3%. HSE06 was about 2% off, and PBEsol and RPBE 3 to 4% too low. Over both H and heavier atoms, 45 isotope shifts were 4.6% off. Most of the measured lines were read in abstracts, reviews and tables, and no mode in a gap of the host's bands was among them.", "known_error": "In 95 defects in oxides, nitrides and other crystals with wide gaps, a cell of about twice this size changed local modes by 0.5% on average and 2.6% at most, but for one that relaxed otherwise. A 2×2×2 k-mesh changed those of about 120 defects by 0.2% on average and 3% at most. Harder PAW files at 950 eV changed 115 defects' modes by 0.5% on average and 7% at most. Moving every atom changed three defects' by at most 0.2%. A mode near a band's edge can count as local in one cell and not in another, and one can be missed if it's weakly localised, above all in a gap, or if it lies mostly on a displaced neighbour. Under 1,000 cm⁻¹ HSE06's values, which come from its forces, are now and then rough. ", "definitions": "A local mode here lies outside the perfect crystal's phonon bands (over 1% above their top, or in a gap and 2.5% clear of them), and has at least 30% of its kinetic energy on the light atoms and their neighbours. The defect's other atoms may have modes of their own, which are given apart, and only where they were calculated and lie over 2% above the bands. The point group is that of the atoms within about 3 Å of the defect, to 0.05 Å. Modes that it makes degenerate are given as one, at their mean, since the cell's shape and its k-points can split them, and can lower the point group too. Wavenumbers are harmonic unless they're called anharmonic, and are for each element's commonest isotope. Whether a mode shows in infrared absorption or Raman scattering isn't calculated. A light atom's force constants and own wavenumbers are with every other atom held, along its three principal axes, and aren't lines of a spectrum. Its quartiles are those of the wavenumbers among which its kinetic energy along that axis is shared once all atoms move. Inside the host's bands these are rough, since they rest mostly on the perfect crystal's force constants, and are no sharp lines. A small v is a vacancy.", "structure_in_r²SCAN": {"shape": "One N lies between the sites, with 2 O at 1.35 to 1.37 Å, 1 Mg at 2.26 Å and 1 Hf at 2.33 Å. One Mg lies 0.55 Å from a 7-fold site of Hf, with 6 O at 1.93 to 2.31 Å and 1 N at 2.26 Å. A 3-fold site of O is empty, 1.34 Å from the N and 2.54 Å from the Mg. Those two atoms are 2.26 Å apart. Of the host's other atoms, these have drawn apart: Hf–O from 2.14 to 2.81 Å.", "point_group": "C1", "atoms_Å": {"N#1": "0.000 0.000 0.000", "O#2": "-1.136 0.013 -0.727", "O#3": "-0.293 -0.378 1.281", "Mg#4": "-1.011 -2.013 -0.186", "Hf#5": "1.869 1.381 -0.099"}, "largest_force_left_eV/Å": 0.005}, "electrons_in_r²SCAN": {"net_spin_μB": 1, "moments_in_the_atoms'_spheres_μB": {"N#1": 0.47, "O#2": 0.17, "O#3": 0.11}, "least_gap_within_one_spin_at_the_k_point_eV": 2.61, "energies_of_other_net_spins_above_it_unrelaxed_eV": {"3 μB": 4.48}}, "top_of_the_host's_phonon_bands_in_r²SCAN": "784 cm⁻¹, from the force constants of a perfect cell of 144 sites. Those lack the long-range field of the longest longitudinal optical waves, which may lie higher, or in a gap. Without that field a gap among the optical bands can also close, and a mode in it then isn't listed.", "local_modes": [{"r²SCAN_wavenumber_cm⁻¹": 1133, "degeneracy": 1, "lies": "45% above the host's phonon bands", "shares_of_its_kinetic_energy": {"N#1": 0.6, "O#2": 0.26, "O#3": 0.14}, "moves_for_a_longest_of_1": {"N#1": "0.96 0.24 -0.17", "O#2": "-0.56 -0.01 -0.24", "O#3": "-0.21 -0.09 0.39"}, "changes_of_bonds_with_those_moves": {"N#1–O#2": 1.31, "N#1–O#3": 0.86, "N#1–Mg#4": 0.65, "N#1–Hf#5": -0.93}, "isotopes_in_r²SCAN": [{"change": "¹⁵N in place of ¹⁴N at N#1", "wavenumber_cm⁻¹": 1111, "shift_cm⁻¹": -22.8}], "by_method_cm⁻¹": {"r²SCAN": 1133, "HSE06": 1214, "PBEsol": 1120, "RPBE": 1093}, "methods'_range_as_%_of_their_mean": 10.6}, {"r²SCAN_wavenumber_cm⁻¹": 926, "degeneracy": 1, "lies": "18% above the host's phonon bands", "motion": "N#1 moves to and fro between O#2 and O#3, lengthening one distance as it shortens the other: an asymmetric stretch.", "shares_of_its_kinetic_energy": {"N#1": 0.59, "O#3": 0.21, "O#2": 0.14}, "moves_for_a_longest_of_1": {"N#1": "-0.20 0.22 -0.95", "O#2": "0.33 -0.06 0.31", "O#3": "-0.17 -0.15 0.51", "Mg#4": "-0.02 0.03 -0.07"}, "changes_of_bonds_with_those_moves": {"N#1–O#2": -1.13, "N#1–O#3": 1.47}, "isotopes_in_r²SCAN": [{"change": "¹⁵N in place of ¹⁴N at N#1", "wavenumber_cm⁻¹": 907, "shift_cm⁻¹": -18.3}], "by_method_cm⁻¹": {"r²SCAN": 926, "HSE06": 1029, "PBEsol": 939, "RPBE": 897}, "methods'_range_as_%_of_their_mean": 14.0}], "light_atoms_in_r²SCAN": [{"atom": "N#1", "neighbours_Å": {"O#2": 1.348, "O#3": 1.368, "Mg#4": 2.26, "Hf#5": 2.326}, "principal_axes": [{"axis": "-0.95 -0.26 0.19", "force_constant_eV/Å²": 43.7, "own_wavenumber_cm⁻¹": 921, "quartiles_cm⁻¹": [400, 1130, 1130]}, {"axis": "0.25 -0.22 0.94", "force_constant_eV/Å²": 28.0, "own_wavenumber_cm⁻¹": 738, "quartiles_cm⁻¹": [240, 930, 930]}, {"axis": "-0.20 0.94 0.27", "force_constant_eV/Å²": 6.93, "own_wavenumber_cm⁻¹": 367, "quartiles_cm⁻¹": [310, 350, 410]}]}], "bonds_by_method_Å": {"mean from N#1 to O#2 and O#3": {"r²SCAN": 1.358, "HSE06": 1.339, "PBEsol": 1.356, "RPBE": 1.369}}, "host_crystal": {"primitive_cell_Å": ["0.0000 5.0511 0.0000", "-0.0077 0.0000 5.0781", "5.2654 0.0000 -0.0080"], "supercell_matrices": {"96 sites": [[0, 0, 2], [1, 2, 0], [-2, 0, 1]]}}, "run_times": ["r²SCAN relaxation, force constants and local modes, in VASP, in the small cell (96 atoms): 8,515 s on 16 vCPUs (AMD EPYC).", "HSE06 relaxation and displacements, in VASP, in the small cell (96 atoms): 25,631 s on 32 vCPUs (AMD EPYC).", "PBEsol relaxation and displacements, in VASP, in the small cell (96 atoms): 2,367 s on 16 vCPUs (AMD EPYC).", "RPBE relaxation and displacements, in VASP, in the small cell (96 atoms): 5,130 s on 16 vCPUs (AMD EPYC).", "r²SCAN single point at another spin, in VASP, in the small cell (96 atoms): 502 s on 16 vCPUs (Intel Xeon)."]}